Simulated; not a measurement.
{"formula": "LiY4CuO8", "space_group": "Cmmm", "property": "effective masses", "method": {"name": "r²SCAN without spin–orbit coupling or phonons, as the bare bands' conductivity masses, averaged over each edge's carriers at 300 K", "program": "The DFT code and BoltzTraP2 26.3.1", "known_error": "We have no test on the edges of a gap that may lie between d levels, whose masses depend strongly on the functional."}, "notes": ["A carrier's mass is the harmonic mean over directions.", "The distance to the next band is the least at one k-point, among the states within 0.1 eV of the edge.", "Values are capped at 50 mₑ. A heavier mass is only rough, and the interpolation's noise can make it far too light.", "Coordinates of k are in the reciprocal axes of the conventional cell.", "The remaining notes are on the crystal's structure and ground state.", "In our tests on oxides and fluorides of Cu or Ag that is beyond divalent, the gap in r²SCAN was typically 45 to 65% narrower than HSE06's, which may itself be too wide."], "caution": "Some of these results are doubtful; see the notes after them.", "structure": {"cell": {"a": 5.417, "b": 11.59, "c": 5.417}, "sites": [["Li", "2a", 0, 0, 0], ["Y", "4i", 0, 0.35, 0], ["Y", "4j", 0, 0.1504, 0.5], ["Cu", "2c", 0.5, 0, 0.5], ["O", "8m", 0.25, 0.25, 0.2492], ["O", "8o", 0.2603, 0, 0.2605]], "relaxed_in": "r²SCAN", "starting_structure": "a guess, made by putting other elements into a known structure and scaling its cell"}, "values": {"electron_mass_mₑ": 1.5, "electron_masses_by_direction_mₑ": {"along a": 1.0, "along c": 1.0, "along b": "over 50"}, "electron_density_of_states_mass_mₑ": 3.8, "effective_density_of_conduction_states_at_300_K_per_cm3": 1.8e+20, "conduction_bottom_at": "zone-boundary point k = (0.5, 0.5, 0.5)", "distance_to_the_next_conduction_band_eV": 4.64, "hole_mass_mₑ": 1.1, "hole_masses_by_direction_mₑ": {"along a": 0.73, "along c": 0.73, "along b": 31}, "hole_density_of_states_mass_mₑ": 3.3, "effective_density_of_valence_states_at_300_K_per_cm3": 1.5e+20, "valence_top_at": "Γ", "distance_to_the_next_valence_band_eV": 0.01}, "ground_state": {"method": "r²SCAN", "program": "dft", "energy_above_hull_meV_per_atom": 36, "magnetic_order": "none"}, "notes_on_the_results": {"notes": ["Electrons, whose edge lies at the zone-boundary point k = (0.5, 0.5, 0.5): 1.03 mₑ along a, 1.03 along c and 490 along b, with a harmonic mean of 1.54. Their density-of-states mass, with all bands and valleys, is 3.76 mₑ. At the edge's own wavevector, the next band lies 4.92 eV higher. Among the states within 0.1 eV of the edge, that vertical distance falls to about 4.64 eV.", "The gap of these bands, 0.89 eV, is well under HSE06's with spin–orbit coupling, 2.11, but HSE06 can overstate the gaps of such compounds, so either may be the nearer."]}, "run_times": {"this_property": ["r²SCAN single point with band energies, 5 runs (14 atoms, 144 k-points): from 9 s (bands at 70 k-points) to 29 s (bands at 320 k-points) on 16 vCPUs (Intel Xeon), summing to 88 s.", "r²SCAN single point with band energies (14 atoms, 144 k-points, bands at 2 k-points): 17 s on 4 vCPUs (Intel Xeon).", "BoltzTraP2, band interpolation and Boltzmann transport (14 atoms, 6 bands, 569 irreducible k-points): 5 s on 4 vCPUs (AMD EPYC).", "Together these used 25 vCPU-minutes."]}}